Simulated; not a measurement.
{"formula": "SnAt2", "space_group": "P6_3mc", "property": "effective masses", "method": {"name": "r²SCAN+rVV10 without spin–orbit coupling or phonons, as the bare bands' conductivity masses, averaged over each edge's carriers at 300 K", "program": "The DFT code and BoltzTraP2 26.3.1"}, "notes": ["A carrier's mass is the harmonic mean over directions.", "The distance to the next band is the least at one k-point, among the states within 0.1 eV of the edge.", "Spin–orbit coupling on its heavy atoms can change the masses markedly.", "The remaining notes are on the crystal's structure and ground state.", "Nearly all the compounds of At from which the hull is built are copies of like elements' compounds, so a missing competing phase is likelier than usual.", "Spin–orbit coupling, left out unless a result names it, is strong in At. In our r²SCAN tests it raised four astatides' formation energies by 0.2 eV per At atom, lowered KAtF₄'s by as much, and narrowed the astatides' gaps by up to 0.9 eV.", "The ground state's two gaps alone don't show whether spin–orbit coupling has inverted the bands.", "The gap in r²SCAN+rVV10 is typically 20 to 30% too narrow, by our tests.", "With spin–orbit coupling a gap in r²SCAN+rVV10 is usually too narrow, unless the bands are inverted, so it needn't be nearer the real one than the gap without."], "caution": "Some of these results are doubtful; see the notes after them.", "structure": {"cell": {"a": 4.531, "c": 14.456}, "sites": [["Sn", "2b", "1/3", "2/3", 0], ["At", "2a", 0, 0, 0.1349], ["At", "2b", "1/3", "2/3", 0.3652]], "relaxed_in": "r²SCAN+rVV10", "starting_structure": "a guess, made by putting other elements into another crystal's structure, with its cell estimated from like compounds, by learned potentials and a fit to DFT's volumes"}, "values": {"electron_mass_mₑ": 0.22, "electron_masses_by_direction_mₑ": {"in the ab plane": 0.18, "along c": 0.42}, "electron_density_of_states_mass_mₑ": 0.23, "effective_density_of_conduction_states_at_300_K_per_cm3": 2.7e+18, "conduction_bottom_at": "Γ", "distance_to_the_next_conduction_band_eV": 0.39, "hole_mass_mₑ": 0.55, "hole_masses_by_direction_mₑ": {"in the ab plane": 0.88, "along c": 0.32}, "hole_density_of_states_mass_mₑ": 0.6, "effective_density_of_valence_states_at_300_K_per_cm3": 1.2e+19, "valence_top_at": "Γ", "distance_to_the_next_valence_band_eV": 0.75}, "ground_state": {"method": "r²SCAN+rVV10", "program": "dft", "energy_above_hull_meV_per_atom": 0, "magnetic_order": "none"}, "notes_on_the_results": {"on_the_method": {"known_error": "Spin–orbit coupling takes much of this crystal's gap, so these masses can be far off, which our tests don't cover."}}, "run_times": {"this_property": ["r²SCAN+rVV10 single point with band energies, 4 runs (6 atoms, 50 k-points): from 31 s (bands at 24 k-points) to 59 s (bands at 69 k-points) on 4 vCPUs (Intel Xeon), summing to 3.1 min.", "r²SCAN+rVV10 single point with band energies, 2 runs (6 atoms, 50 k-points, bands at 320 k-points): 23 to 66 s each on 16 vCPUs.", "BoltzTraP2, band interpolation and Boltzmann transport (6 atoms, 4 bands, 185 irreducible k-points): 8 s on 4 vCPUs (Intel Xeon).", "Together these used 37 vCPU-minutes."]}}